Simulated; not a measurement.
{"series": "Selective deposition: SiH₂(NEt₂)₂ [bis(diethylamino)silane] on a layer of each inhibitor on bare Mo(110)", "what_changes": "the inhibitor", "about": "These values are gathered from the members' own records, and the series may have further members that aren't given here. A pair of members is compared in the methods that have both. The methods disagree on it if two put it in opposite orders, each by more than any stated margin, and it's otherwise too close to tell if one is within that margin. Signs are counted likewise. A percentage is null where the mean size is within the margin. Agreement between methods doesn't show that they're right.", "quantities": [{"quantity": "the whole precursor's adsorption energy on the full layer, in eV", "methods_and_checks": ["Plane-wave PAW DFT on slabs in the DFT code. Learned potentials proposed the structures, r²SCAN+rVV10 converged them, and any other method is a single point on those. Energies have no zero-point terms. Each member has the fastest of its searched reactions, by transition-state theory at 250 °C and 10 Pa, so the sort can change along the series. A product can fall back until its by-product leaves, or until a further step uses it up, which is assumed to take a second. An H atom that splits off an arriving molecule on a metal is assumed not to return. The layer is one packing in a small periodic cell, on an ideal slab, and a missing molecule repeats in every cell. A real layer has a range of gaps, and boundaries and dirt, and can spread aside to make room. A co-reactant can also change it, as by hydrolysing a silane's remaining ligands. So these numbers don't say whether a real film grows. No barrier in a layer has been checked against a measurement. Forty cases on layers were searched again, from another seed and with twice the effort. In r²SCAN+rVV10, 76 bound states moved by 0.06 eV on average (5% of the binding), and three were lower by 0.2 to 0.9 eV. 126 reactions' tops moved by 0.15 eV (13% of their mean distance from the gas's level): 12 were lower by 0.2 to 1.3 eV, and 14 higher by 0.2 to 1.0. So the fastest rate at 250 °C moved over a hundredfold on 17 of 75 faces. Both searches share their potentials and their rules for sites, and can miss the same path. These are calculated steps on ideal slabs, and no forecast of whether or where a film grows, even where the methods agree. A rule that we built on such steps called 22 of 50 published cases of selective deposition rightly (44%), where always saying “no selectivity” gets 25."], "members": [{"member": "BuSH [butanethiol]", "r²SCAN+rVV10": -0.52, "rev-vdW-DF2": -0.46, "optB88-vdW": -0.72}, {"member": "SiMe₃(NMe₂) [(dimethylamino)trimethylsilane]", "r²SCAN+rVV10": -0.59, "rev-vdW-DF2": -0.52, "optB88-vdW": -0.78}, {"member": "aniline", "r²SCAN+rVV10": -0.78, "rev-vdW-DF2": -0.68, "optB88-vdW": -0.92}], "agreement": {"margin": 0.1, "all methods": {"on_each_member's_sign": {"agree": 3, "disagree": 0}, "on_each_pair's_order": {"agree": 2, "disagree": 0, "too_close_to_tell": 1}}, "rev-vdW-DF2 against r²SCAN+rVV10": {"on_each_member's_sign": {"agree": 3, "disagree": 0}, "on_each_pair's_order": {"agree": 2, "disagree": 0, "too_close_to_tell": 1}, "mean_difference": 0.0767, "mean_absolute_difference_as_percent_of_the_mean_size": 12.2, "mean_absolute_difference_in_changes_between_members_as_percent_of_their_mean_size": 15.4}, "optB88-vdW against r²SCAN+rVV10": {"on_each_member's_sign": {"agree": 3, "disagree": 0}, "on_each_pair's_order": {"agree": 2, "disagree": 0, "too_close_to_tell": 1}, "mean_difference": -0.177, "mean_absolute_difference_as_percent_of_the_mean_size": 28.0, "mean_absolute_difference_in_changes_between_members_as_percent_of_their_mean_size": 23.1}}}, {"quantity": "the energy of the fastest reaction's top on the full layer, from the reactants, in eV", "methods_and_checks": ["Plane-wave PAW DFT on slabs in the DFT code. Learned potentials proposed the structures, r²SCAN+rVV10 converged them, and any other method is a single point on those. Energies have no zero-point terms. Each member has the fastest of its searched reactions, by transition-state theory at 250 °C and 10 Pa, so the sort can change along the series. A product can fall back until its by-product leaves, or until a further step uses it up, which is assumed to take a second. An H atom that splits off an arriving molecule on a metal is assumed not to return. The layer is one packing in a small periodic cell, on an ideal slab, and a missing molecule repeats in every cell. A real layer has a range of gaps, and boundaries and dirt, and can spread aside to make room. A co-reactant can also change it, as by hydrolysing a silane's remaining ligands. So these numbers don't say whether a real film grows. No barrier in a layer has been checked against a measurement. Forty cases on layers were searched again, from another seed and with twice the effort. In r²SCAN+rVV10, 76 bound states moved by 0.06 eV on average (5% of the binding), and three were lower by 0.2 to 0.9 eV. 126 reactions' tops moved by 0.15 eV (13% of their mean distance from the gas's level): 12 were lower by 0.2 to 1.3 eV, and 14 higher by 0.2 to 1.0. So the fastest rate at 250 °C moved over a hundredfold on 17 of 75 faces. Both searches share their potentials and their rules for sites, and can miss the same path. These are calculated steps on ideal slabs, and no forecast of whether or where a film grows, even where the methods agree. A rule that we built on such steps called 22 of 50 published cases of selective deposition rightly (44%), where always saying “no selectivity” gets 25."], "members": [{"member": "BuSH [butanethiol]", "note": "SiH₂(NEt₂)₂ → C₈H₂₁N₂Si* + H*, by C–H scission. Its top is a constrained structure, and no saddle.", "r²SCAN+rVV10": 4.57, "rev-vdW-DF2": 4.76, "optB88-vdW": 4.53}, {"member": "SiMe₃(NMe₂) [(dimethylamino)trimethylsilane]", "note": "SiH₂(NEt₂)₂ → SiH(NEt₂)₂* + H*. Its top is a constrained structure, and no saddle. Somewhere on its path inhibitors have moved across the face, with no barrier calculated for that.", "r²SCAN+rVV10": -0.03, "rev-vdW-DF2": 0.21, "optB88-vdW": -0.11}, {"member": "aniline", "note": "[C₆H₅N]H* + SiH₂(NEt₂)₂ → [C₆H₅N]SiH₂(NEt₂)* + HNEt₂, where the inhibitor's group is in square brackets.", "r²SCAN+rVV10": 0.89, "rev-vdW-DF2": 0.92, "optB88-vdW": 0.7}], "agreement": {"margin": 0.1, "all methods": {"on_each_member's_sign": {"agree": 2, "disagree": 1}, "on_each_pair's_order": {"agree": 3, "disagree": 0}}, "rev-vdW-DF2 against r²SCAN+rVV10": {"on_each_member's_sign": {"agree": 2, "disagree": 0, "too_close_to_tell": 1}, "on_each_pair's_order": {"agree": 3, "disagree": 0}, "mean_difference": 0.153, "mean_absolute_difference_as_percent_of_the_mean_size": 8.4, "mean_absolute_difference_in_changes_between_members_as_percent_of_their_mean_size": 4.6}, "optB88-vdW against r²SCAN+rVV10": {"on_each_member's_sign": {"agree": 2, "disagree": 0, "too_close_to_tell": 1}, "on_each_pair's_order": {"agree": 3, "disagree": 0}, "mean_difference": -0.103, "mean_absolute_difference_as_percent_of_the_mean_size": 5.6, "mean_absolute_difference_in_changes_between_members_as_percent_of_their_mean_size": 3.3}}}, {"quantity": "the whole precursor's adsorption energy on the layer with one molecule missing, in eV", "methods_and_checks": ["Plane-wave PAW DFT on slabs in the DFT code. Learned potentials proposed the structures, r²SCAN+rVV10 converged them, and any other method is a single point on those. Energies have no zero-point terms. Each member has the fastest of its searched reactions, by transition-state theory at 250 °C and 10 Pa, so the sort can change along the series. A product can fall back until its by-product leaves, or until a further step uses it up, which is assumed to take a second. An H atom that splits off an arriving molecule on a metal is assumed not to return. The layer is one packing in a small periodic cell, on an ideal slab, and a missing molecule repeats in every cell. A real layer has a range of gaps, and boundaries and dirt, and can spread aside to make room. A co-reactant can also change it, as by hydrolysing a silane's remaining ligands. So these numbers don't say whether a real film grows. No barrier in a layer has been checked against a measurement. Forty cases on layers were searched again, from another seed and with twice the effort. In r²SCAN+rVV10, 76 bound states moved by 0.06 eV on average (5% of the binding), and three were lower by 0.2 to 0.9 eV. 126 reactions' tops moved by 0.15 eV (13% of their mean distance from the gas's level): 12 were lower by 0.2 to 1.3 eV, and 14 higher by 0.2 to 1.0. So the fastest rate at 250 °C moved over a hundredfold on 17 of 75 faces. Both searches share their potentials and their rules for sites, and can miss the same path. These are calculated steps on ideal slabs, and no forecast of whether or where a film grows, even where the methods agree. A rule that we built on such steps called 22 of 50 published cases of selective deposition rightly (44%), where always saying “no selectivity” gets 25."], "members": [{"member": "BuSH [butanethiol]", "r²SCAN+rVV10": -0.47, "rev-vdW-DF2": -0.5, "optB88-vdW": -0.77}, {"member": "SiMe₃(NMe₂) [(dimethylamino)trimethylsilane]", "r²SCAN+rVV10": -3.42, "rev-vdW-DF2": -3.04, "optB88-vdW": -3.12}, {"member": "aniline", "r²SCAN+rVV10": -3.0, "rev-vdW-DF2": -2.57, "optB88-vdW": -2.61}], "agreement": {"margin": 0.1, "all methods": {"on_each_member's_sign": {"agree": 3, "disagree": 0}, "on_each_pair's_order": {"agree": 3, "disagree": 0}}, "rev-vdW-DF2 against r²SCAN+rVV10": {"on_each_member's_sign": {"agree": 3, "disagree": 0}, "on_each_pair's_order": {"agree": 3, "disagree": 0}, "mean_difference": 0.26, "mean_absolute_difference_as_percent_of_the_mean_size": 12.2, "mean_absolute_difference_in_changes_between_members_as_percent_of_their_mean_size": 15.6}, "optB88-vdW against r²SCAN+rVV10": {"on_each_member's_sign": {"agree": 3, "disagree": 0}, "on_each_pair's_order": {"agree": 3, "disagree": 0}, "mean_difference": 0.13, "mean_absolute_difference_as_percent_of_the_mean_size": 14.4, "mean_absolute_difference_in_changes_between_members_as_percent_of_their_mean_size": 23.4}}}, {"quantity": "the energy of the fastest reaction's top on the layer with one molecule missing, from the reactants, in eV", "methods_and_checks": ["Plane-wave PAW DFT on slabs in the DFT code. Learned potentials proposed the structures, r²SCAN+rVV10 converged them, and any other method is a single point on those. Energies have no zero-point terms. Each member has the fastest of its searched reactions, by transition-state theory at 250 °C and 10 Pa, so the sort can change along the series. A product can fall back until its by-product leaves, or until a further step uses it up, which is assumed to take a second. An H atom that splits off an arriving molecule on a metal is assumed not to return. The layer is one packing in a small periodic cell, on an ideal slab, and a missing molecule repeats in every cell. A real layer has a range of gaps, and boundaries and dirt, and can spread aside to make room. A co-reactant can also change it, as by hydrolysing a silane's remaining ligands. So these numbers don't say whether a real film grows. No barrier in a layer has been checked against a measurement. Forty cases on layers were searched again, from another seed and with twice the effort. In r²SCAN+rVV10, 76 bound states moved by 0.06 eV on average (5% of the binding), and three were lower by 0.2 to 0.9 eV. 126 reactions' tops moved by 0.15 eV (13% of their mean distance from the gas's level): 12 were lower by 0.2 to 1.3 eV, and 14 higher by 0.2 to 1.0. So the fastest rate at 250 °C moved over a hundredfold on 17 of 75 faces. Both searches share their potentials and their rules for sites, and can miss the same path. These are calculated steps on ideal slabs, and no forecast of whether or where a film grows, even where the methods agree. A rule that we built on such steps called 22 of 50 published cases of selective deposition rightly (44%), where always saying “no selectivity” gets 25."], "members": [{"member": "BuSH [butanethiol]", "note": "SiH₂(NEt₂)₂ → C₈H₂₁N₂Si* + H*, by C–H scission.", "r²SCAN+rVV10": 1.06, "rev-vdW-DF2": 1.27, "optB88-vdW": 0.96}, {"member": "SiMe₃(NMe₂) [(dimethylamino)trimethylsilane]", "note": "SiH₂(NEt₂)₂ → SiH(NEt₂)₂* + H*.", "r²SCAN+rVV10": -3.31, "rev-vdW-DF2": -2.94, "optB88-vdW": -3.01}, {"member": "aniline", "note": "SiH₂(NEt₂)₂ → SiH(NEt₂)₂* + H*.", "r²SCAN+rVV10": -2.79, "rev-vdW-DF2": -2.38, "optB88-vdW": -2.42}], "agreement": {"margin": 0.1, "all methods": {"on_each_member's_sign": {"agree": 3, "disagree": 0}, "on_each_pair's_order": {"agree": 3, "disagree": 0}}, "rev-vdW-DF2 against r²SCAN+rVV10": {"on_each_member's_sign": {"agree": 3, "disagree": 0}, "on_each_pair's_order": {"agree": 3, "disagree": 0}, "mean_difference": 0.33, "mean_absolute_difference_as_percent_of_the_mean_size": 13.8, "mean_absolute_difference_in_changes_between_members_as_percent_of_their_mean_size": 4.6}, "optB88-vdW against r²SCAN+rVV10": {"on_each_member's_sign": {"agree": 3, "disagree": 0}, "on_each_pair's_order": {"agree": 3, "disagree": 0}, "mean_difference": 0.19, "mean_absolute_difference_as_percent_of_the_mean_size": 10.8, "mean_absolute_difference_in_changes_between_members_as_percent_of_their_mean_size": 10.8}}}]}